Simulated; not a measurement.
{"formula": "Fr2PdSe2", "space_group": "Immm", "property": "effective masses", "method": {"name": "r²SCAN+rVV10 without spin–orbit coupling or phonons, as the bare bands' conductivity masses, averaged over each edge's carriers at 300 K", "program": "The DFT code and BoltzTraP2 26.3.1"}, "notes": ["A carrier's mass is the harmonic mean over directions.", "The distance to the next band is the least at one k-point, among the states within 0.1 eV of the edge.", "Spin–orbit coupling on its heavy atoms can change the masses markedly.", "Coordinates of k are in the reciprocal axes of the conventional cell.", "The remaining notes are on the crystal's structure and ground state.", "Nearly all the compounds of Fr from which the hull is built are copies of like elements' compounds, so a missing competing phase is likelier than usual."], "caution": "Some of these results are doubtful; see the notes after them.", "values": {"electron_mass_mₑ": 1.2, "electron_masses_by_direction_mₑ": {"along b": 0.89, "along a": 0.9, "along c": 3.1}, "electron_density_of_states_mass_mₑ": 3.2, "effective_density_of_conduction_states_at_300_K_per_cm3": 1.4e+20, "conduction_bottom_at": "near k = (0.28, 0.51, 0.02)", "distance_to_the_next_conduction_band_eV": 2.0, "hole_mass_mₑ": 0.98, "hole_masses_by_direction_mₑ": {"along b": 0.7, "along a": 1.1, "along c": 1.3}, "hole_density_of_states_mass_mₑ": 0.97, "effective_density_of_valence_states_at_300_K_per_cm3": 2.4e+19, "valence_top_at": "Γ", "distance_to_the_next_valence_band_eV": 0.41}, "structure": {"cell": {"a": 3.876, "b": 7.852, "c": 10.862}, "sites": [["Fr", "4i", 0, 0, 0.3067], ["Pd", "2b", 0, 0.5, 0.5], ["Se", "4g", 0, 0.204, 0]], "relaxed_in": "r²SCAN+rVV10", "starting_structure": "a guess, made by putting other elements into another crystal's structure, with its cell estimated from like compounds, by learned potentials and a fit to DFT's volumes"}, "ground_state": {"method": "r²SCAN+rVV10", "program": "dft", "energy_above_hull_meV_per_atom": 0, "magnetic_order": "none"}, "notes_on_the_results": {"notes": ["The gap of these bands, 0.99 eV, is well under HSE06's with spin–orbit coupling, 1.73, so their edges may be other states than the real ones, or have other shapes.", "The remaining notes are on the crystal's structure and ground state.", "At its size, the gap in r²SCAN+rVV10 is typically 20 to 40% too narrow, by our tests, and can be under half the real one."], "on_the_method": {"known_error": "These bands' gap is far from HSE06's, which our tests don't cover, and a light band's mass can then be off by a factor of two or more."}}, "run_times": {"this_property": ["r²SCAN+rVV10 single point with band energies, 2 runs (5 atoms, 72 k-points): 21 s (bands at 1 k-point) and 32 s (bands at 64 k-points) on 4 vCPUs (Intel Xeon).", "r²SCAN+rVV10 single point with band energies, 4 runs (5 atoms, 72 k-points): from 11 s (bands at 282 k-points) to 29 s (bands at 320 k-points) on 16 vCPUs (Intel Xeon), summing to 80 s.", "BoltzTraP2, band interpolation and Boltzmann transport (5 atoms, 3 bands, 569 irreducible k-points): 5 s on 4 vCPUs (AMD EPYC).", "Together these used 25 vCPU-minutes."]}}